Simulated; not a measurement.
{"formula": "Ba6Sc2Al4O15", "space_group": "P2/c", "property": "effective masses", "method": {"name": "r²SCAN without spin–orbit coupling or phonons, as the bare bands' conductivity masses, averaged over each edge's carriers at 300 K", "program": "The DFT code and BoltzTraP2 26.3.1", "known_error": "We have no test on bands as narrow as its holes', whose masses depend strongly on the functional, and whose real carriers often hop as small polarons, while in our tests the electrons' masses of 12 semiconductors were 8% off HSE06's."}, "notes": ["A carrier's mass is the harmonic mean over directions.", "The distance to the next band is the least at one k-point, among the states within 0.1 eV of the edge.", "Coordinates of k are in the reciprocal axes of the conventional cell.", "The remaining notes are on the crystal's structure and ground state.", "The gap in r²SCAN is typically 20 to 30% too narrow, by our tests."], "values": {"electron_mass_mₑ": 0.78, "electron_masses_by_direction_mₑ": {"along a": 0.5, "along b": 0.88, "along c": 1.5}, "electron_density_of_states_mass_mₑ": 0.8, "effective_density_of_conduction_states_at_300_K_per_cm3": 1.8e+19, "conduction_bottom_at": "Γ", "distance_to_the_next_conduction_band_eV": 0.0, "hole_mass_mₑ": 3.4, "hole_masses_by_direction_mₑ": {"at 8° from the normal to the ab plane": 2.4, "at 8° from a": 2.6, "along b": 12}, "hole_density_of_states_mass_mₑ": 4.5, "effective_density_of_valence_states_at_300_K_per_cm3": 2.4e+20, "valence_top_at": "near k = (0, 0.19, 0)", "distance_to_the_next_valence_band_eV": 0.0}, "structure": {"cell": {"a": 7.756, "b": 5.769, "c": 18.067, "beta": 92.02}, "sites": [["Ba", "2e", 0, 0.2347, 0.25], ["Ba", "2f", 0.5, 0.1926, 0.25], ["Ba", "4g", 0.0276, 0.2475, 0.5884], ["Ba", "4g", 0.4987, 0.2533, 0.5806], ["Sc", "4g", 0.2515, 0.2496, 0.4114], ["Al", "4g", 0.2226, 0.2581, 0.7715], ["Al", "4g", 0.2492, 0.2485, 0.0535], ["O", "2e", 0, 0.7205, 0.25], ["O", "4g", 0.0563, 0.2597, 0.1037], ["O", "4g", 0.2366, 0.0038, 0.4965], ["O", "4g", 0.238, 0.4933, 0.9923], ["O", "4g", 0.2444, 0.023, 0.8347], ["O", "4g", 0.2658, 0.4843, 0.3213], ["O", "4g", 0.3174, 0.1839, 0.6902], ["O", "4g", 0.4674, 0.251, 0.0889]], "relaxed_in": "r²SCAN", "starting_structure": "a guess, made by putting other elements into another crystal's structure, and relaxing or resizing it with learned potentials"}, "ground_state": {"method": "r²SCAN", "program": "dft", "energy_above_hull_meV_per_atom": 0, "magnetic_order": "none"}, "notes_on_the_results": {"notes": ["The valence band comes within 0.02 eV of its top at Γ too."]}, "run_times": {"this_property": ["r²SCAN single point with band energies, 7 runs (54 atoms, 12 k-points): from 8 s (bands at 1 k-point) to 2.3 min (bands at 320 k-points) on 16 vCPUs (AMD EPYC), summing to 8.4 min.", "BoltzTraP2, band interpolation and Boltzmann transport (54 atoms, 18 bands, 435 irreducible k-points): 14 s on 4 vCPUs (AMD EPYC).", "Together these used 2.3 vCPU-hours."]}}